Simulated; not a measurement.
{"formula": "AgAuZn", "space_group": "P6_3/mmc", "property": "Bader charges", "method": {"name": "r²SCAN, with Bader's analysis of the density", "program": "our DFT code", "known_error": "In our tests on over 100 crystals, our DFT code's and VASP's mean charges of an element differed by 0.01 e in the median, and by about 0.3 e at most, in perchlorates, where our DFT code's match a calculation with all the electrons."}, "notes": ["A Bader charge is not an oxidation state: in a salt it's usually smaller, and in an alloy it also counts how the atoms share the space.", "Our own script averages the atoms' charges, and gives any maximum of the density on a bond between two like atoms of a non-metal or metalloid to those atoms.", "Electrons between the atoms, as in an electride, count as an atom's unless the density has a maximum there.", "The values leave out spin–orbit coupling."], "caution": "The crystal's structure or ground state is in some doubt; see the notes after the results.", "values": {"mean_charges_e": {"Ag": 0.09, "Au": -0.64, "Zn": 0.55}, "mean_basin_volumes_Å3": {"Ag": 16.3, "Au": 20.8, "Zn": 12.0}}, "structure": {"cell": {"a": 4.49, "c": 5.62}, "sites": [["Ag", "2a", 0, 0, 0], ["Au", "2c", "1/3", "2/3", 0.25], ["Zn", "2d", "1/3", "2/3", 0.75]], "relaxed_in": "r²SCAN", "starting_structure": "a guess, made by putting other elements into another crystal's structure, and relaxing or resizing it with learned potentials"}, "ground_state": {"method": "r²SCAN", "program": "our DFT code", "energy_above_hull_meV_per_atom": 0, "magnetic_order": "none"}, "notes_on_the_results": {"notes": ["The remaining notes are on the crystal's structure and ground state.", "Learned potentials relaxed some other structures of this formula and put them higher, and DFT didn't calculate them, so one may still be lower."]}, "run_times": {"this_property": ["Our DFT code, r²SCAN single point with Bader charges (6 atoms, 1,089 k-points): 15 s on 4 vCPUs (AMD EPYC)."]}}